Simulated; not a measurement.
{"series": "Paramagnetic Pd on a site of a group-IV crystal, at the charge -1, with S = 1/2", "what_changes": "the host or the site, and with them perhaps the atom that holds the spin", "about": "These values are gathered from the members' own records, and the series may have further members that aren't given here. A pair of members is compared in the methods that have both. The methods disagree on it if two put it in opposite orders, each by more than any stated margin, and it's otherwise too close to tell if one is within that margin. Signs are counted likewise. A percentage is null where the mean size is within the margin. Agreement between methods doesn't show that they're right.", "quantities": [{"quantity": "the isotropic hyperfine coupling of ¹⁰⁵Pd, in MHz", "methods_and_checks": ["These are calculated by DFT in VASP, in HSE06, a dielectric-dependent PBE0, r²SCAN and PBEsol, all at HSE06's static structure, with no spin–orbit coupling. Even in the hybrids, a small isotropic part can be off by tens of per cent or more for that reason, as each record's tests on radicals show. Each cell has one k-point. For the same spin density a coupling goes as 1/S. Against measured couplings, HSE06's median error in size was 7% for nuclei other than transition-metal guests' own, which passed our check, and 39% for those, which missed it: d³ and d⁵ ions were too small, and the d⁷ and d⁸ ions of Co, Ni and Cu too large."], "members": [{"member": "Pd_Si(-1) in SiGe, ordered as zinc blende (the real alloy is random)", "note": "another state is close; its one k-point may be rough", "HSE06": 24.0, "DD-PBE0": 13.8, "r²SCAN": 24.0, "PBEsol": 3.0}, {"member": "Pd_Si(-1) in silicon", "note": "another state is close; its one k-point may be rough. In PBEsol this coupling differs between the one k-point and a mesh by 36% of the larger.", "HSE06": 24.2, "DD-PBE0": 16.2, "r²SCAN": 26.8, "PBEsol": 4.12}], "agreement": {"margin": 1.0, "all methods": {"on_each_member's_sign": {"agree": 2, "disagree": 0}, "on_each_pair's_order": {"agree": 0, "disagree": 0, "too_close_to_tell": 1}}, "DD-PBE0 against HSE06": {"on_each_member's_sign": {"agree": 2, "disagree": 0}, "on_each_pair's_order": {"agree": 0, "disagree": 0, "too_close_to_tell": 1}, "mean_difference": -9.1, "mean_absolute_difference_as_percent_of_the_mean_size": 37.8, "mean_absolute_difference_in_changes_between_members_as_percent_of_their_mean_size": null}, "r²SCAN against HSE06": {"on_each_member's_sign": {"agree": 2, "disagree": 0}, "on_each_pair's_order": {"agree": 0, "disagree": 0, "too_close_to_tell": 1}, "mean_difference": 1.3, "mean_absolute_difference_as_percent_of_the_mean_size": 5.4, "mean_absolute_difference_in_changes_between_members_as_percent_of_their_mean_size": null}, "PBEsol against HSE06": {"on_each_member's_sign": {"agree": 2, "disagree": 0}, "on_each_pair's_order": {"agree": 0, "disagree": 0, "too_close_to_tell": 1}, "mean_difference": -20.5, "mean_absolute_difference_as_percent_of_the_mean_size": 85.2, "mean_absolute_difference_in_changes_between_members_as_percent_of_their_mean_size": null}}}, {"quantity": "the net spin in the space that is nearer to the guest than to any other atom, in electrons", "methods_and_checks": ["These are calculated by DFT in VASP, in HSE06, a dielectric-dependent PBE0, r²SCAN and PBEsol, all at HSE06's static structure, with no spin–orbit coupling. Even in the hybrids, a small isotropic part can be off by tens of per cent or more for that reason, as each record's tests on radicals show. Each cell has one k-point. For the same spin density a coupling goes as 1/S. Against measured couplings, HSE06's median error in size was 7% for nuclei other than transition-metal guests' own, which passed our check, and 39% for those, which missed it: d³ and d⁵ ions were too small, and the d⁷ and d⁸ ions of Co, Ni and Cu too large."], "members": [{"member": "Pd_Si(-1) in SiGe, ordered as zinc blende (the real alloy is random)", "note": "another state is close; its one k-point may be rough", "HSE06": 0.237, "DD-PBE0": 0.217, "r²SCAN": 0.229, "PBEsol": 0.147}, {"member": "Pd_Si(-1) in silicon", "note": "another state is close; its one k-point may be rough", "HSE06": 0.221, "DD-PBE0": 0.203, "r²SCAN": 0.205, "PBEsol": 0.138}], "agreement": {"margin": 0.02, "all methods": {"on_each_member's_sign": {"agree": 2, "disagree": 0}, "on_each_pair's_order": {"agree": 0, "disagree": 0, "too_close_to_tell": 1}}, "DD-PBE0 against HSE06": {"on_each_member's_sign": {"agree": 2, "disagree": 0}, "on_each_pair's_order": {"agree": 0, "disagree": 0, "too_close_to_tell": 1}, "mean_difference": -0.019, "mean_absolute_difference_as_percent_of_the_mean_size": 8.3, "mean_absolute_difference_in_changes_between_members_as_percent_of_their_mean_size": null}, "r²SCAN against HSE06": {"on_each_member's_sign": {"agree": 2, "disagree": 0}, "on_each_pair's_order": {"agree": 0, "disagree": 0, "too_close_to_tell": 1}, "mean_difference": -0.012, "mean_absolute_difference_as_percent_of_the_mean_size": 5.2, "mean_absolute_difference_in_changes_between_members_as_percent_of_their_mean_size": null}, "PBEsol against HSE06": {"on_each_member's_sign": {"agree": 2, "disagree": 0}, "on_each_pair's_order": {"agree": 0, "disagree": 0, "too_close_to_tell": 1}, "mean_difference": -0.0865, "mean_absolute_difference_as_percent_of_the_mean_size": 37.8, "mean_absolute_difference_in_changes_between_members_as_percent_of_their_mean_size": null}}}]}